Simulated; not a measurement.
{"formula": "Fr3TlAs", "space_group": "Cmcm", "property": "orbital make-up of the electronic states", "method": {"name": "r²SCAN+rVV10, with Löwdin's projections of the states", "program": "our DFT code", "known_error": "In our tests on 61 crystals, our DFT code and VASP agreed within 0.05 eV on a centre and 1 point on a share nine times in ten, but another choice of orbitals often changes a share by 10 to 60% of itself, and typically moves a centre by 0.1 eV, or by 0.3 for an early metal's d and 0.7 for a metal's p."}, "notes": ["Our DFT code projects the states on free atoms' orbitals, made orthogonal by Löwdin's method, and our own script averages over energy, so counts and shares are approximate.", "A shell's centre is the mean energy of the middle 80% of its filled states, over all its element's atoms, and its marks are the means around their 10% and 90% points. Its count includes its share of the bonds, so a formally empty shell has one too.", "Energies are from the Fermi level, and states are counted down to −17 eV. A shell may have gaps between its marks, so its centre is a mean and needn't be a level. Weight in a distant band can pull a mark far out, and the centre too.", "Densities of states are of both spins, and are converged to about 5%, except beside narrow peaks and in dips. Those at the Fermi level are averaged over about 0.1 eV, so beside a steep edge they take in its tail.", "The empty d shell of Fr isn't projected on, though those of Ca, Sr and Ba are. So the other atoms' figures take in part of that weight, and can read up to about a fifth higher than they would beside one of those three.", "The rest of the states lies in shells that aren't named, such as most elements' outer s, or in no orbital, as between the atoms. Most metals' empty p shells aren't projected on, so their neighbours' counts and shares take in part of that weight.", "These states are calculated without spin–orbit coupling, which would split Tl 6p.", "The remaining notes are on the crystal's structure and ground state.", "Nearly all the compounds of Fr from which the hull is built are copies of like elements' compounds, so a missing competing phase is likelier than usual."], "values": {"filled_shells": {"Tl 6s": {"electrons_per_atom": 1.6, "centre_eV": -6.21, "lower_mark_eV": -9.0, "upper_mark_eV": -4.0}, "Tl 6p": {"electrons_per_atom": 1.9, "centre_eV": null, "lower_mark_eV": null, "upper_mark_eV": -0.2}, "As 4s": {"electrons_per_atom": 1.8, "centre_eV": -9.68, "lower_mark_eV": -11.0, "upper_mark_eV": -7.6}, "As 4p": {"electrons_per_atom": 4.4, "centre_eV": -1.34, "lower_mark_eV": -3.3, "upper_mark_eV": -0.8}}, "states_at_the_fermi_level_per_eV_per_atom": 0.55, "mean_states_per_eV_per_atom_in_ranges_from_the_fermi_level": {"−1.5 to 0 eV": 0.66, "−0.3 to 0 eV": 0.61, "0 to 0.3 eV": 0.45, "0 to 1.5 eV": 0.61}, "shares_at_the_fermi_level_percent": {"Tl 6p": 38, "As 4p": 23, "Tl 6s": 2, "As 4s": 1, "the rest": 36}, "states_at_the_fermi_level_per_eV_per_atom_of_its_element": {"Tl 6s": 0.046, "Tl 6p": 1.05, "As 4s": 0.024, "As 4p": 0.65}}, "structure": {"cell": {"a": 11.279, "b": 15.868, "c": 5.681}, "sites": [["Fr", "4c", 0, 0.1242, 0.25], ["Fr", "8g", 0.1997, 0.3469, 0.25], ["Tl", "4c", 0, 0.5531, 0.25], ["As", "4c", 0, 0.7286, 0.25]], "relaxed_in": "r²SCAN+rVV10", "starting_structure": "a guess, made by putting other elements into another crystal's structure, with its cell estimated from like compounds, by learned potentials and a fit to DFT's volumes"}, "ground_state": {"method": "r²SCAN+rVV10", "program": "our DFT code", "energy_above_hull_meV_per_atom": 39, "magnetic_order": "none"}, "notes_on_the_results": {"notes": ["Part of Tl 6p lies far down, among the s bands, which pull its lower mark down to −9.3 eV, and can pull its centre too, which comes out at −2.46 eV, so neither is given as a value.", "Within 1.5 eV of the Fermi level the density of states, per eV and atom and averaged over about 0.1 eV, is highest (1.88) at −1.15 eV. It stays above half of that from −1.43 to −0.98 eV. Within 1.5 eV of the Fermi level it is lowest (0.003) at −0.55 eV."]}, "run_times": {"this_property": ["Our DFT code, r²SCAN+rVV10 single point with density of states (10 atoms, 96 k-points, 588-point k-mesh for the density of states): 36 s on 16 vCPUs (AMD EPYC)."]}}